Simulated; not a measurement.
{"material": "P2₁/c MoO₂(100) on Pmc2₁ ScAlN₂(100) [wurtzite (11-20)]", "family": "metals on semiconductors and insulators", "design": {"substrate": "ScAlN2", "film": "MoO2", "fit": 1}, "method": "One abrupt interface between two stoichiometric slabs in vacuum, at 0 K, with the film strained to the substrate. Indices are on the axes of each space group's standard setting. Each crystal was relaxed beforehand in r²SCAN+rVV10 in VASP. The learned potential PET-MAD ranked its faces and endings, and with D3 chose the arrangement, and but for magnetic metals and some other magnets set the film's thinning and inner displacements and each slab's far face, which DFT holds as they are. r²SCAN+rVV10 in our DFT code (PAW, 480 eV, dipole correction) relaxed up to 6 Å on each side of the interface, and the same atoms of each slab alone, for up to three pairs of endings. The values are those of the pair with the highest work of separation less the cost of its two cuts, which is the potential's less what the bare slabs gain in DFT. Band edges are those of the unstrained bulk crystals in HSE06, plus any spin–orbit shift from r²SCAN in VASP, lined up by the atoms' potentials in each slab's middle, and followed to the interface along any field there.", "check_against_measurements": {"summary": "The barriers were compared with published measurements on 249 pairs, whatever face was measured and with a pair's two barriers related by its measured gap, and were 0.45 eV off for electrons and 0.53 for holes (root mean square), with the largest misses on wide gaps. Their differences between two substrates under one metal beat predicting none, though for electrons only narrowly without the gaps of over 5 eV, but those between two metals on one substrate didn't: they were 0.44 eV off against 0.38, though 70% of those measured at 0.2 eV or more had the right sign. The works were compared with those of 62 pairs, mostly from liquid drops on ceramics or glass and then raised by 28% (the median by which the solid metals' calculated surface energies exceed their liquids' measured surface tensions), and were 0.76 J/m² too high on average, most of all on nitrides, SiC and diamond, and their differences were worse than predicting none (1.04 against 0.54 J/m²). The dipole is unchecked. Where two metals' barriers were calculated to differ by 0.65 eV or more, the measured difference was typically a third of that, so a ranking of metals is the calculation's, and may not hold in real contacts. The 25 electron barriers that were calculated at 0.6 eV or less, with 1.5 eV or more for holes, were 0.5 eV too low on average. About a fifth of the library was added after this comparison: most of its magnets, ordered alloys and semimetals, every crystal of over 24 atoms, and those with Pr, Nd or a noble gas. Eleven electron barriers with those metals, seven of them Cr's, were then 0.77 eV off, or 0.43 without Cr on BN, which was 2.2 eV too low. Three more were stopped unfinished.", "properties": {"electron barrier": {"bar": "missed, with an error in a change of substrate of 0.63 eV, against a bar of 0.40 and 1.31 for predicting no change", "least_change_taken_as_resolved": "0.65 eV"}, "hole barrier": {"bar": "missed, with an error in a change of substrate of 0.80 eV, against a bar of 0.40 and 1.71 for predicting no change", "least_change_taken_as_resolved": "0.8 eV"}}, "failed": {"a barrier's change between two metals on one substrate": "an error of 0.44 eV, against a bar of 0.40 and 0.38 for predicting no change", "work of separation": "an error in a change of 1.04 J/m², against a bar of 0.45 and 0.54 for predicting no change"}}, "known_limit": "Against measurements of liquid metals on crystals with a gap, this method's works of separation did worse than predicting no change. They are those of ideal, clean faces, and can be many times the measured ones, above all on diamond, SiC and nitrides.", "warnings": ["Under this face, ScAlN₂'s ordered cell has planes with unlike shares of Sc and Al, where a random alloy's are alike. So its bare levels and the values belong to this ordering and ending, and needn't be the alloy's.", "MoO₂ is taken to have no magnetic order, and so has no spin here, whether or not r²SCAN would give it a moment.", "ScAlN₂ is a small ordered cell, which stands for a crystal whose mixed atoms are usually disordered. Its gap and band edges may differ from a random one's by a few tenths of an eV.", "Nothing tests how far the two crystals would react in time, or whether this interface could be grown. Other faces, endings or oxygen contents can give very different values."], "caution": "Some of these results are doubtful; see the notes after them.", "substrate": {"formula": "ScAlN2", "space_group": "Pmc2_1", "lattice_lengths_A": [3.322, 5.916, 4.934], "face": "(100)", "cells_in_the_ending": 1, "outer_planes_before_relaxing": "Sc₂N₂, Al₂N₂ at 1.7 Å", "on_the_relaxed_bare_face": "each element's outermost atom lies at a depth of 0.0 Å for Sc, 0.1 Å for N and 1.7 Å for Al", "hse06_gap_eV": 4.21, "r2scan_rvv10_gap_without_spin_orbit_coupling_eV": 3.37, "spin_orbit_coupling_included": false, "bare_ionisation_energy_eV": 3.92, "bare_electron_affinity_eV": -0.29}, "film": {"formula": "MoO2", "space_group": "P2_1/c", "lattice_lengths_A": [5.534, 4.865, 5.636], "face": "(100)", "cells_in_the_ending": 1, "outer_planes_before_relaxing": "O₂, Mo₂ at 0.8 Å, O₂ at 1.3 Å, O₂ at 2.4 Å", "on_the_relaxed_bare_face": "each element's outermost atom lies at a depth of 0.0 Å for O and 0.7 Å for Mo", "note": "The lattice lengths are the unstrained crystal's, and the bare levels the strained film's.", "bare_work_function_eV": 4.38}, "fit": "1 cell of MoO₂(100) on 1 of ScAlN₂(100), with [010] along [001], in 29.2 Å² and 84 atoms; the film is strained by +5.0% and +1.4% in the plane and −2.2% along its normal", "values": {"electron_barrier_eV": 2.55, "hole_barrier_eV": 1.66, "work_of_separation_J_per_m2": 2.96, "shortest_distance_across_A": 2.05, "interface_dipole_eV": 2.12}, "standard_errors": {}, "definitions": {"electron_barrier_eV": "The substrate's conduction edge less the Fermi level.", "hole_barrier_eV": "The Fermi level less the substrate's valence edge.", "work_of_separation_J_per_m2": "The energy to part the interface into two relaxed slabs, with the film still strained.", "shortest_distance_across_A": "The shortest distance between an atom of the substrate and one of the film.", "interface_dipole_eV": "How far joining raises the film's levels against the substrate's, from where a common vacuum level puts them."}, "search": ["the learned potential PET-MAD, with D3's dispersion, relaxed 32 placings of 2 pairs of endings, and has a work of separation of 2.97 J/m² for this one", "ScAlN₂ ends, before relaxing and in one cell of its face, in Sc₂N₂, Al₂N₂ at 1.7 Å", "MoO₂ ends, before relaxing and in one cell of its face, in O₂, Mo₂ at 0.8 Å, O₂ at 1.3 Å, O₂ at 2.4 Å", "ScAlN₂'s indices are on its ordered cell's axes, and its (100) is the (11-20) face of its parent wurtzite"], "other_endings": ["in the same DFT with ScAlN₂ ending in Al₂N₂, Sc₂N₂ at 1.7 Å, which ranks 0.45 J/m² behind: electron barrier 2.04 eV, hole barrier 2.17 eV, dipole −0.28 eV and work of separation 2.52 J/m², with a bare ionisation energy of 6.84 eV for ScAlN₂ and O–Al nearest across (its joined cell's furthest atom, of O, moved 0.76 Å)"], "bonding": "shortest distance across 2.05 Å (O–Sc, the film's atom first); contacts within 1.17 times their covalent radii and 0.7 Å of both atoms' shortest: O–Sc 13.7 per nm² at 2.05–2.56 Å, Mo–N 6.9 per nm² at 2.09–2.11 Å", "structure": {"cell_A": [[4.934, 0.0, 0.0], [0.0, 5.916, 0.0], [0.0, 0.0, 46.08]], "symbols": "Al Al N N Sc Sc N N Al Al N N Sc Sc N N Al Al N N Sc Sc N N Al Al N N Sc Sc N N Al Al N N Sc Sc N N Al Al N N Sc Sc N N O O Mo Mo O O O O Mo Mo O O O O Mo Mo O O O O Mo Mo O O O O Mo Mo O O O O Mo Mo O O", "substrate_atoms": 48, "positions_from_the_learned_potential_A": [[2.63, 3.69, 7.16], [0.17, 2.23, 7.16], [4.38, 3.84, 6.86], [1.92, 2.08, 6.86], [4.92, 4.91, 8.47], [2.46, 1.0, 8.47], [2.13, 4.82, 8.56], [4.6, 1.1, 8.56], [2.55, 3.89, 10.21], [0.09, 2.03, 10.21], [4.44, 3.8, 10.16], [1.97, 2.11, 10.16], [4.93, 4.88, 11.84], [2.46, 1.04, 11.84], [2.16, 4.83, 11.84], [4.63, 1.09, 11.84], [2.56, 3.9, 13.5], [0.09, 2.01, 13.5], [4.44, 3.78, 13.5], [1.97, 2.13, 13.5], [4.93, 4.88, 15.16], [2.46, 1.04, 15.16], [2.16, 4.83, 15.16], [4.63, 1.09, 15.16], [2.56, 3.9, 16.82], [0.09, 2.01, 16.82], [4.44, 3.78, 16.82], [1.97, 2.13, 16.82], [4.93, 4.88, 18.48], [2.46, 1.04, 18.48], [2.16, 4.83, 18.48], [4.63, 1.09, 18.48], [2.56, 3.9, 20.15], [0.09, 2.01, 20.15], [4.44, 3.78, 20.15], [1.97, 2.13, 20.15], [0.01, 4.89, 21.8], [2.46, 1.03, 21.8], [2.17, 4.83, 21.8], [4.61, 1.09, 21.79], [2.58, 3.86, 23.41], [0.05, 2.03, 23.43], [4.48, 3.81, 23.47], [1.92, 2.1, 23.48], [4.63, 4.84, 25.26], [2.32, 1.02, 25.15], [2.47, 4.77, 25.05], [4.4, 1.11, 25.01], [3.29, 1.49, 39.22], [3.47, 4.45, 39.22], [2.33, 3.13, 38.53], [4.42, 0.17, 38.53], [0.79, 1.72, 38.08], [1.03, 4.68, 38.08], [3.5, 5.68, 36.93], [3.24, 2.72, 36.93], [2.05, 4.31, 36.4], [4.7, 1.35, 36.4], [1.12, 0.12, 35.68], [0.7, 3.07, 35.68], [3.14, 4.39, 34.64], [3.61, 1.43, 34.64], [2.19, 0.22, 33.89], [4.56, 3.17, 33.88], [0.78, 4.75, 33.34], [1.04, 1.8, 33.34], [3.51, 2.75, 32.27], [3.24, 5.71, 32.27], [2.1, 1.39, 31.72], [4.65, 4.34, 31.73], [1.16, 3.15, 31.0], [0.66, 0.19, 30.99], [3.13, 1.41, 29.91], [3.64, 4.38, 29.91], [2.19, 3.19, 29.22], [4.56, 0.26, 29.21], [0.7, 1.92, 28.73], [1.12, 4.82, 28.76], [3.66, 5.66, 27.47], [3.09, 2.69, 27.4], [2.04, 4.44, 27.08], [4.66, 1.54, 27.05], [1.18, 0.26, 26.66], [0.58, 3.29, 26.44]], "relaxed_positions_A": [[2.63, 3.69, 7.16], [0.17, 2.23, 7.16], [4.38, 3.84, 6.86], [1.92, 2.08, 6.86], [4.92, 4.91, 8.47], [2.46, 1.0, 8.47], [2.13, 4.82, 8.56], [4.6, 1.1, 8.56], [2.55, 3.89, 10.21], [0.09, 2.03, 10.21], [4.44, 3.8, 10.16], [1.97, 2.11, 10.16], [4.93, 4.88, 11.84], [2.46, 1.04, 11.84], [2.16, 4.83, 11.84], [4.63, 1.09, 11.84], [2.56, 3.9, 13.5], [0.09, 2.01, 13.5], [4.44, 3.78, 13.5], [1.97, 2.13, 13.5], [4.93, 4.88, 15.16], [2.46, 1.04, 15.16], [2.16, 4.83, 15.16], [4.63, 1.09, 15.16], [2.56, 3.9, 16.82], [0.09, 2.01, 16.82], [4.44, 3.78, 16.82], [1.97, 2.13, 16.82], [4.93, 4.88, 18.48], [2.46, 1.04, 18.48], [2.16, 4.83, 18.48], [4.63, 1.09, 18.48], [2.56, 3.9, 20.15], [0.09, 2.01, 20.15], [4.44, 3.78, 20.15], [1.97, 2.13, 20.15], [0.0, 4.89, 21.8], [2.46, 1.03, 21.81], [2.16, 4.83, 21.79], [4.6, 1.09, 21.79], [2.58, 3.87, 23.41], [0.05, 2.04, 23.44], [4.48, 3.82, 23.47], [1.93, 2.11, 23.49], [4.61, 4.85, 25.26], [2.3, 1.04, 25.18], [2.46, 4.8, 25.04], [4.38, 1.13, 25.02], [3.28, 1.48, 39.2], [3.46, 4.44, 39.2], [2.33, 3.12, 38.51], [4.42, 0.16, 38.51], [0.79, 1.71, 38.05], [1.02, 4.67, 38.06], [3.5, 5.67, 36.91], [3.24, 2.71, 36.9], [2.05, 4.3, 36.37], [4.69, 1.34, 36.37], [1.11, 0.11, 35.66], [0.7, 3.06, 35.66], [3.14, 4.38, 34.62], [3.6, 1.42, 34.61], [2.19, 0.21, 33.86], [4.56, 3.16, 33.86], [0.78, 4.74, 33.32], [1.03, 1.79, 33.31], [3.5, 2.74, 32.25], [3.23, 5.7, 32.25], [2.09, 1.38, 31.7], [4.65, 4.33, 31.7], [1.15, 3.14, 30.99], [0.65, 0.19, 30.98], [3.11, 1.41, 29.89], [3.64, 4.38, 29.9], [2.19, 3.18, 29.21], [4.56, 0.26, 29.2], [0.71, 1.9, 28.72], [1.1, 4.8, 28.76], [3.61, 5.68, 27.47], [3.12, 2.7, 27.41], [2.02, 4.44, 27.08], [4.65, 1.54, 27.04], [1.12, 0.22, 26.65], [0.61, 3.27, 26.43]], "largest_force_eV_per_A": 0.043}, "notes_on_the_results": {"warnings": ["Alone, the slab of ScAlN₂ has states deep in its gap, as a face that isn't fully reconstructed does. Its bare levels, the dipole and the work may therefore be far from a real surface's, and so may the line-up where the crystals hardly bond."]}, "run_times": ["structure search with the learned potential PET-MAD and D3 (84 atoms): 271 s on 16 vCPUs (AMD EPYC).", "r²SCAN+rVV10 potentials and edges of a bulk crystal in our DFT code (8 atoms): 4 s on 16 vCPUs (AMD EPYC).", "HSE06 band edges of a bulk crystal in our DFT code (8 atoms): 5 s on 16 vCPUs (AMD EPYC).", "r²SCAN+rVV10 relaxation of a slab in our DFT code, 5 runs (36 to 84 atoms): 34 to 179 s each on 16 vCPUs (AMD EPYC, Intel Xeon).", "r²SCAN+rVV10 single point of a slab in our DFT code, 5 runs (36 to 84 atoms): 43 to 164 s each on 16 vCPUs (AMD EPYC, Intel Xeon)."]}